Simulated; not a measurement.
{"property": "local vibrational modes of a defect", "host": "polar orthorhombic HfO₂", "formula": "HfO2", "defect": "Ta on a site of Hf paired with an interstitial H", "symbol": "Ta_Hf–H_i", "charge": "-1", "space_group_of_the_host": "Pca2_1", "series": ["Local modes of an interstitial H paired with another defect, in polar orthorhombic HfO₂", "Local modes of Ta_Hf–H_i in polar orthorhombic HfO₂, by charge", "Local modes of Ta_Hf–H_i(-1) across hosts"], "method": "Every value is calculated by DFT, and not measured, in the plane-wave PAW program VASP 6.6.1, and is in the meta-GGA r²SCAN unless it's under another method's name. The cell has 96 sites, on the lattice of r²SCAN in our DFT code, with one mean-value k-point, a cutoff of 500 eV and the PAW files H_GW, Hf_sv_GW, O_GW_new and Ta_sv_GW. Its charge has a uniform background, and its forces no correction for that. Each run began with a rough one in PBEsol, from neutral atoms, whose mismatch in charge can set off a BRMIX warning there. The form and spin that it starts from were the lowest at this charge in HSE06, in a search of many sites, shapes and spins in our DFT code, on an earlier build, in which this charge is stable for some Fermi levels. That leaves out states whose carrier spreads into the host's bands. Such a search misses a lower form in about 4% of cases. r²SCAN relaxed that start, and moved the light atom (H#1) by ±0.02 Å along three axes. The other force constants began as the perfect supercell's in r²SCAN, with guessed springs for new bonds. Those that a local mode needs were then calculated, by further moves along it, until at least 95% of it lay along calculated moves. That analysis is by our own code. To compare methods, the screened hybrid HSE06 and the GGAs PBEsol and RPBE were each set to relax the defect in that cell, and to move it there along the highest of those modes, up to three (only the highest of a degenerate set), allowing for a small change in their shape. All keep that one lattice. Each method's own would change its values. There is no dispersion term, spin–orbit coupling, temperature or zero-point expansion of the lattice.", "lab_check": "For modes of H, r²SCAN passed a check against 43 measured lines, mostly stretches, in Si, Ge, III–V and II–VI compounds and oxides. Taking the anharmonic fundamental where one is given, it was 3.3% off on average and 12% at worst, and its changes between defects in one host were 15% off, with the right sign in all 61 that were over 3%. Ten of those stretches have only a harmonic value, which was 5% too high on average. With the same anharmonic shifts, HSE06 was about 4% off (mostly too high), PBEsol 6% (mostly too low) and RPBE 3%. Over both H and heavier atoms, 45 isotope shifts were 4.6% off. Most of the measured lines were read in abstracts, reviews and tables, and no mode in a gap of the host's bands was among them.", "known_error": "In 95 defects in oxides, nitrides and other crystals with wide gaps, a cell of about twice this size changed local modes by 0.5% on average and 2.6% at most, but for one that relaxed otherwise. A 2×2×2 k-mesh changed those of about 120 defects by 0.2% on average and 3% at most. Harder PAW files at 950 eV changed 115 defects' modes by 0.5% on average and 7% at most. Moving every atom changed three defects' by at most 0.2%. A mode near a band's edge can count as local in one cell and not in another, and one can be missed if it's weakly localised, above all in a gap, or if it lies mostly on a displaced neighbour. Under 1,000 cm⁻¹ HSE06's values, which come from its forces, are now and then rough. ", "definitions": "A local mode here lies outside the perfect crystal's phonon bands (over 1% above their top, or in a gap and 2.5% clear of them), and has at least 30% of its kinetic energy on the light atoms and their neighbours. The defect's other atoms may have modes of their own, which are given apart, and only where they were calculated and lie over 2% above the bands. The point group is that of the atoms within about 3 Å of the defect, to 0.05 Å. Modes that it makes degenerate are given as one, at their mean, since the cell's shape and its k-points can split them, and can lower the point group too. Wavenumbers are harmonic unless they're called anharmonic, and are for each element's commonest isotope. Whether a mode shows in infrared absorption or Raman scattering isn't calculated. A light atom's force constants and own wavenumbers are with every other atom held, along its three principal axes, and aren't lines of a spectrum. Its quartiles are those of the wavenumbers among which its kinetic energy along that axis is shared once all atoms move. Inside the host's bands these are rough, since they rest mostly on the perfect crystal's force constants, and are no sharp lines. A small v is a vacancy.", "structure_in_r²SCAN": {"shape": "One H lies between the sites, with 1 Ta at 1.81 Å, 1 Hf at 2.02 Å and 5 O at 2.09 to 2.37 Å. One Ta lies 0.35 Å from a 7-fold site of Hf, with 1 H at 1.81 Å and 7 O at 2.02 to 2.70 Å. Those two atoms are 1.81 Å apart. Of the host's other atoms, these have drawn together: Hf–O from 3.25 to 2.48 Å.", "point_group": "C1", "atoms_Å": {"H#1": "0.000 0.000 0.000", "Ta#2": "-1.758 0.177 -0.396", "Hf#3": "0.242 0.346 1.977", "O#4": "-0.513 -1.011 -1.758", "O#5": "-0.872 1.827 0.787", "O#6": "1.090 -1.423 1.357", "Hf#7": "0.529 -2.323 -0.526"}, "largest_force_left_eV/Å": 0.008}, "electrons_in_r²SCAN": {"net_spin_μB": 1, "moments_in_the_atoms'_spheres_μB": {"Ta#2": 0.7}, "least_gap_within_one_spin_at_the_k_point_eV": 1.26, "energies_of_other_net_spins_above_it_unrelaxed_eV": {"3 μB": 4.25}}, "top_of_the_host's_phonon_bands_in_r²SCAN": "786 cm⁻¹, from the force constants of a perfect cell of 144 sites. Those lack the long-range field of the longest longitudinal optical waves, which may lie higher, or in a gap. Without that field a gap among the optical bands can also close, and a mode in it then isn't listed.", "local_modes": [{"r²SCAN_wavenumber_cm⁻¹": 1693, "degeneracy": 1, "lies": "115% above the host's phonon bands", "motion": "It mainly stretches Ta#2–H#1.", "shares_of_its_kinetic_energy": {"H#1": 0.99}, "moves_for_a_longest_of_1": {"H#1": "0.89 -0.05 0.45"}, "changes_of_bonds_with_those_moves": {"H#1–Ta#2": 0.97, "H#1–Hf#3": -0.54, "H#1–O#4": 0.58, "H#1–O#5": 0.23, "H#1–O#6": -0.75, "H#1–Hf#7": -0.14}, "isotopes_in_r²SCAN": [{"change": "D in place of H at H#1", "wavenumber_cm⁻¹": 1206, "shift_cm⁻¹": -487.5, "ratio_of_H's_to_D's": 1.404}], "by_method_cm⁻¹": {"r²SCAN": 1693, "HSE06": 1690, "PBEsol": 1634, "RPBE": 1648}, "methods'_range_as_%_of_their_mean": 3.5}, {"r²SCAN_wavenumber_cm⁻¹": 1470, "degeneracy": 1, "lies": "87% above the host's phonon bands", "shares_of_its_kinetic_energy": {"H#1": 0.97}, "moves_for_a_longest_of_1": {"H#1": "0.38 -0.48 -0.79"}, "changes_of_bonds_with_those_moves": {"H#1–Ta#2": 0.24, "H#1–Hf#3": 0.81, "H#1–O#4": -0.83, "H#1–O#5": 0.86, "H#1–Hf#7": -0.71}, "isotopes_in_r²SCAN": [{"change": "D in place of H at H#1", "wavenumber_cm⁻¹": 1054, "shift_cm⁻¹": -415.9, "ratio_of_H's_to_D's": 1.395}], "by_method_cm⁻¹": {"r²SCAN": 1470, "HSE06": 1477, "PBEsol": 1396, "RPBE": 1428}, "methods'_range_as_%_of_their_mean": 5.6}, {"r²SCAN_wavenumber_cm⁻¹": 1014, "degeneracy": 1, "lies": "29% above the host's phonon bands", "shares_of_its_kinetic_energy": {"H#1": 0.9, "O#5": 0.04}, "moves_for_a_longest_of_1": {"H#1": "0.26 0.87 -0.41", "O#5": "0.03 -0.03 -0.03"}, "changes_of_bonds_with_those_moves": {"H#1–Hf#3": 0.22, "H#1–O#4": 0.15, "H#1–O#5": -0.53, "H#1–O#6": 0.71, "H#1–Hf#7": 0.68}, "isotopes_in_r²SCAN": [{"change": "D in place of H at H#1", "no_value": "It then mixes with other modes, or no longer counts as local."}], "by_method_cm⁻¹": {"r²SCAN": 1014, "HSE06": 1025, "PBEsol": 940, "RPBE": 969}, "methods'_range_as_%_of_their_mean": 8.6}], "light_atoms_in_r²SCAN": [{"atom": "H#1", "neighbours_Å": {"Ta#2": 1.811, "Hf#3": 2.022, "O#4": 2.092, "O#5": 2.172, "O#6": 2.248, "Hf#7": 2.44}, "principal_axes": [{"axis": "0.89 -0.05 0.45", "force_constant_eV/Å²": 10.5, "own_wavenumber_cm⁻¹": 1684, "quartiles_cm⁻¹": [1690, 1690, 1690]}, {"axis": "-0.38 0.47 0.80", "force_constant_eV/Å²": 7.83, "own_wavenumber_cm⁻¹": 1453, "quartiles_cm⁻¹": [1470, 1470, 1470]}, {"axis": "-0.25 -0.88 0.40", "force_constant_eV/Å²": 3.53, "own_wavenumber_cm⁻¹": 976, "quartiles_cm⁻¹": [1010, 1010, 1010]}], "harmonic_zero_point_energy_saved_by_D_meV": 74}], "bonds_by_method_Å": {"H#1–Ta#2": {"r²SCAN": 1.811, "HSE06": 1.812, "PBEsol": 1.826, "RPBE": 1.827}}, "host_crystal": {"primitive_cell_Å": ["0.0000 5.0301 0.0000", "0.0000 0.0000 5.0588", "5.2461 0.0000 0.0000"], "supercell_matrices": {"96 sites": [[0, 0, 2], [1, 2, 0], [-2, 0, 1]]}}, "run_times": ["r²SCAN relaxation, force constants and local modes, in VASP, in the small cell (97 atoms): 4,513 s on 32 vCPUs (AMD EPYC).", "HSE06 relaxation and displacements, in VASP, in the small cell (97 atoms): 26,554 s on 32 vCPUs (AMD EPYC).", "PBEsol relaxation and displacements, in VASP, in the small cell (97 atoms): 1,083 s on 32 vCPUs (AMD EPYC).", "RPBE relaxation and displacements, in VASP, in the small cell (97 atoms): 2,253 s on 32 vCPUs (AMD EPYC).", "r²SCAN single point at another spin, in VASP, in the small cell (97 atoms): 450 s on 32 vCPUs (AMD EPYC)."]}